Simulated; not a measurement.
{"formula": "Cs3Ir2O6", "space_group": "R-3", "property": "orbital make-up of the electronic states", "method": {"name": "r²SCAN, with Löwdin's projections of the states", "program": "our DFT code", "known_error": "In our tests on 61 crystals, our DFT code and VASP agreed within 0.05 eV on a centre and 1 point on a share nine times in ten, but another choice of orbitals often changes a share by 10 to 60% of itself, and typically moves a centre by 0.1 eV, or by 0.3 for an early metal's d and 0.7 for a metal's p."}, "notes": ["Our DFT code projects the states on free atoms' orbitals, made orthogonal by Löwdin's method, and our own script averages over energy, so counts and shares are approximate.", "A shell's centre is the mean energy of the middle 80% of its filled states, over all its element's atoms, and its marks are the means around their 10% and 90% points. Its count includes its share of the bonds, so a formally empty shell has one too.", "What a shell has below the lowest energy that is counted, as in the 2s bands of N, O and F, is left out, so its count can be short.", "Energies are from the valence-band top, and states are counted down to −12 eV, or −17 for Cs 5p. A shell may have gaps between its marks, so its centre is a mean and needn't be a level. Weight in a distant band can pull a mark far out, and the centre too.", "The shares of the highest filled and the lowest empty state are means over any states that are degenerate with them. Those within 0.3 eV can differ, since a flatter band nearby can outweigh that state.", "The rest of the states lies in shells that aren't named, such as most elements' outer s, or in no orbital, as between the atoms. Most metals' empty p shells aren't projected on, so their neighbours' counts and shares take in part of that weight.", "The empty d shell of Cs isn't projected on, so the other atoms' shares take in part of that weight.", "These states are calculated without spin–orbit coupling, which would split Cs 5p and Ir 5d, and could mix or swap the make-up of the band edges.", "The remaining notes are on the crystal's structure and ground state.", "With spin–orbit coupling a gap in r²SCAN is usually too narrow, so it needn't be nearer the real one than the gap without.", "The magnetic orders were compared without spin–orbit coupling, which is strong on Ir, and can change which is lowest.", "r²SCAN can choose the wrong magnetic order, or give one to a crystal that really has none."], "caution": "The crystal's structure or ground state is in some doubt; see the notes after the results.", "structure": {"cell": {"a": 11.847, "c": 10.776}, "sites": [["Cs", "18f", 0.0272, 0.3973, 0.3328], ["Ir", "3a", 0, 0, 0], ["Ir", "3b", 0, 0, 0.5], ["Ir", "6c", 0, 0, 0.2502], ["O", "18f", 0.0192, 0.1345, 0.3767], ["O", "18f", 0.0268, 0.1363, 0.8747]], "relaxed_in": "r²SCAN", "starting_structure": "a guess, made by putting other elements into another crystal's structure, and relaxing or resizing it with learned potentials"}, "values": {"filled_shells": {"Cs 5p": {"electrons_per_atom": 5.9, "centre_eV": -8.66, "lower_mark_eV": -9.3, "upper_mark_eV": -7.4}, "Ir 5d": {"electrons_per_atom": 6.6, "centre_eV": -3.88, "lower_mark_eV": -6.9, "upper_mark_eV": -0.4}, "O 2p": {"electrons_per_atom": 4.9, "centre_eV": -3.82, "lower_mark_eV": -6.7, "upper_mark_eV": -1.4}}, "shares_within_0.3_eV_of_the_valence_band_top_percent": {"Ir 5d": 55, "O 2p": 41, "the rest": 3}, "shares_within_0.3_eV_of_the_conduction_band_bottom_percent": {"Ir 5d": 58, "O 2p": 39, "the rest": 3}, "shares_of_the_highest_filled_state_percent": {"Ir 5d": 49, "O 2p": 47, "the rest": 4}, "shares_of_the_lowest_empty_state_percent": {"Ir 5d": 51, "O 2p": 45, "the rest": 4}}, "ground_state": {"method": "r²SCAN", "program": "our DFT code", "energy_above_hull_meV_per_atom": 0, "magnetic_order": "ferrimagnetic"}, "notes_on_the_results": {"notes": ["The highest energy at which Cs 5p holds most of the states is −8.01 eV, with no empty range between that and the next filled states.", "The remaining notes are on the crystal's structure and ground state.", "Its opposed Ir moments are equal, as in an antiferromagnet, and it counts as ferrimagnetic only because no symmetry relates their sites.", "In its magnetic order, a distortion shifts atoms by up to 0.03 Å, which is averaged out in the structure that is given.", "Without a U, the gap in r²SCAN of a compound with moments on an open d shell can be several times too narrow."]}, "run_times": {"this_property": ["Our DFT code, r²SCAN single point with density of states (22 atoms, 4×4×4 k-mesh, 8×8×8 k-mesh for the density of states, spin-polarised): 2.1 min on 16 vCPUs (AMD EPYC)."]}}